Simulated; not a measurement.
{"property": "local vibrational modes of a defect", "host": "α-quartz SiO₂", "formula": "SiO2", "defect": "P on a site of Si paired with a vacancy of O", "symbol": "P_Si–v_O", "charge": "-1", "space_group_of_the_host": "P3_221", "series": ["Local modes of P on a site of Si paired with another defect, in α-quartz SiO₂", "Local modes of P_Si–v_O in α-quartz SiO₂, by charge", "Local modes of P_Si–v_O(-1) across hosts"], "method": "Every value is calculated by DFT, and not measured, in the plane-wave PAW program VASP 6.6.1, and is in the meta-GGA r²SCAN unless it's under another method's name. The cell has 72 sites, on the lattice of r²SCAN in our DFT code, with one mean-value k-point, a cutoff of 500 eV and the PAW files O_GW_new, P_GW and Si. Its charge has a uniform background, and its forces no correction for that. Each run began with a rough one in PBEsol, from neutral atoms, whose mismatch in charge can set off a BRMIX warning there. The form and spin that it starts from were the lowest at this charge in HSE06, in a search of many sites, shapes and spins in our DFT code, on an earlier build, in which this charge is stable for some Fermi levels. That leaves out states whose carrier spreads into the host's bands. Such a search misses a lower form in about 4% of cases. r²SCAN relaxed that start, and moved the light atom (P#1) by ±0.02 Å along three axes. The other force constants began as the perfect supercell's in r²SCAN, with guessed springs for new bonds. Those that a local mode needs were then calculated, by further moves along it, until at least 95% of it lay along calculated moves. That analysis is by our own code. To compare methods, the screened hybrid HSE06 and the GGAs PBEsol and RPBE were each set to relax the defect in that cell, and to move it there along the highest of those modes, up to three (only the highest of a degenerate set), allowing for a small change in their shape. All keep that one lattice. Each method's own would change its values. There is no dispersion term, spin–orbit coupling, temperature or zero-point expansion of the lattice.", "lab_check": "For modes of heavier atoms, r²SCAN passed a check against 45 measured lines in semiconductors, with none in an oxide. It found no mode for one. Its harmonic values of the rest were 2.0% off on average and 9% at worst, and its changes between defects in one host were 8% off, with the right sign in 269 of the 270 that were over 3%. HSE06 was about 2% off, and PBEsol and RPBE 3 to 4% too low. Over both H and heavier atoms, 45 isotope shifts were 4.6% off. Most of the measured lines were read in abstracts, reviews and tables, and no mode in a gap of the host's bands was among them.", "known_error": "In 95 defects in oxides, nitrides and other crystals with wide gaps, a cell of about twice this size changed local modes by 0.5% on average and 2.6% at most, but for one that relaxed otherwise. A 2×2×2 k-mesh changed those of about 120 defects by 0.2% on average and 3% at most. Harder PAW files at 950 eV changed 115 defects' modes by 0.5% on average and 7% at most. Moving every atom changed three defects' by at most 0.2%. A mode near a band's edge can count as local in one cell and not in another, and one can be missed if it's weakly localised, above all in a gap, or if it lies mostly on a displaced neighbour. Under 1,000 cm⁻¹ HSE06's values, which come from its forces, are now and then rough. ", "definitions": "A local mode here lies outside the perfect crystal's phonon bands (over 1% above their top, or in a gap and 2.5% clear of them), and has at least 30% of its kinetic energy on the light atoms and their neighbours. The defect's other atoms may have modes of their own, which are given apart, and only where they were calculated and lie over 2% above the bands. The point group is that of the atoms within about 3 Å of the defect, to 0.05 Å. Modes that it makes degenerate are given as one, at their mean, since the cell's shape and its k-points can split them, and can lower the point group too. Wavenumbers are harmonic unless they're called anharmonic, and are for each element's commonest isotope. Whether a mode shows in infrared absorption or Raman scattering isn't calculated. A light atom's force constants and own wavenumbers are with every other atom held, along its three principal axes, and aren't lines of a spectrum. Its quartiles are those of the wavenumbers among which its kinetic energy along that axis is shared once all atoms move. Inside the host's bands these are rough, since they rest mostly on the perfect crystal's force constants, and are no sharp lines. A small v is a vacancy.", "structure_in_r²SCAN": {"shape": "One P lies between the sites, with 2 O at 1.66 to 1.67 Å and 1 Si at 2.32 Å. A 2-fold site of O is empty, 1.16 Å from the P. A 4-fold site of Si is empty, 1.38 Å from the P. The two empty sites are 1.62 Å apart. Of the host's other atoms, these have drawn together: O–Si from 3.53 to 1.87 Å.", "point_group": "C1", "atoms_Å": {"P#1": "0.000 0.000 0.000", "O#2": "-1.568 0.422 0.362", "O#3": "-0.055 0.136 -1.665", "Si#4": "-0.217 -2.266 0.442", "O#5": "-1.654 -2.215 -0.760", "O#6": "-3.390 -2.122 -2.974", "Si#7": "0.372 1.510 -2.436", "Si#8": "-2.118 -2.812 -2.165", "Si#9": "-1.928 1.792 1.169", "O#10": "1.322 -2.112 1.475"}, "largest_force_left_eV/Å": 0.008}, "electrons_in_r²SCAN": {"net_spin_μB": 0, "least_gap_within_one_spin_at_the_k_point_eV": 3.87, "energies_of_other_net_spins_above_it_unrelaxed_eV": {"2 μB": 3.22}}, "top_of_the_host's_phonon_bands_in_r²SCAN": "1226 cm⁻¹, from the force constants of a perfect cell of 144 sites. Those lack the long-range field of the longest longitudinal optical waves, which may lie higher, or in a gap. Without that field a gap among the optical bands can also close, and a mode in it then isn't listed.", "local_modes": [{"r²SCAN_wavenumber_cm⁻¹": 963, "degeneracy": 1, "lies": "in the gap between the host's phonon bands, from 861 to 1062 cm⁻¹", "motion": "It's mostly a motion of other atoms, with under a tenth of its kinetic energy on P#1.", "shares_of_its_kinetic_energy": {"O#2": 0.25, "O#5": 0.17, "O#3": 0.15, "Si#8": 0.11, "Si#9": 0.08, "Si#7": 0.06, "O#10": 0.06}, "moves_for_a_longest_of_1": {"P#1": "0.11 -0.09 0.06", "O#2": "-0.50 0.72 0.48", "O#3": "0.19 0.52 -0.55", "Si#4": "0.05 0.08 -0.02", "O#5": "0.26 0.28 0.75", "O#6": "-0.08 -0.03 -0.08", "Si#7": "-0.10 -0.31 0.18", "Si#8": "-0.14 -0.20 -0.45", "Si#9": "0.13 -0.36 -0.22", "O#10": "-0.36 0.06 -0.34"}, "changes_of_bonds_with_those_moves": {"P#1–O#2": 0.87, "P#1–O#3": 0.65, "P#1–Si#4": -0.18}, "by_method_cm⁻¹": {"r²SCAN": 963, "HSE06": 977, "PBEsol": 943, "RPBE": 926}, "methods'_range_as_%_of_their_mean": 5.4}, {"r²SCAN_wavenumber_cm⁻¹": 910, "degeneracy": 1, "lies": "in the gap between the host's phonon bands, from 861 to 1062 cm⁻¹, but so near them that the longest longitudinal optical waves, which the cell lacks, may reach it", "motion": "It's mostly a motion of other atoms, with under a tenth of its kinetic energy on P#1.", "shares_of_its_kinetic_energy": {"O#3": 0.37, "O#2": 0.25, "Si#7": 0.19, "Si#9": 0.11}, "moves_for_a_longest_of_1": {"P#1": "-0.08 0.01 0.13", "O#2": "0.35 -0.62 -0.39", "O#3": "0.21 0.72 -0.66", "Si#4": "-0.03 0.03 0.03", "Si#7": "-0.16 -0.42 0.29", "Si#9": "-0.12 0.33 0.21"}, "changes_of_bonds_with_those_moves": {"P#1–O#2": -0.68, "P#1–O#3": 0.83}, "by_method_cm⁻¹": {"r²SCAN": 910, "HSE06": 926, "PBEsol": 891, "RPBE": 870}, "methods'_range_as_%_of_their_mean": 6.2}], "light_atoms_in_r²SCAN": [{"atom": "P#1", "neighbours_Å": {"O#2": 1.663, "O#3": 1.672, "Si#4": 2.319}, "principal_axes": [{"axis": "0.71 -0.30 0.63", "force_constant_eV/Å²": 27.6, "own_wavenumber_cm⁻¹": 493, "quartiles_cm⁻¹": [160, 370, 710]}, {"axis": "-0.62 0.16 0.77", "force_constant_eV/Å²": 26.0, "own_wavenumber_cm⁻¹": 478, "quartiles_cm⁻¹": [140, 270, 690]}, {"axis": "-0.34 -0.94 -0.07", "force_constant_eV/Å²": 19.5, "own_wavenumber_cm⁻¹": 414, "quartiles_cm⁻¹": [300, 420, 480]}]}], "bonds_by_method_Å": {"mean from P#1 to O#2 and O#3": {"r²SCAN": 1.668, "HSE06": 1.66, "PBEsol": 1.677, "RPBE": 1.691}}, "host_crystal": {"primitive_cell_Å": ["4.9192 0.0000 0.0000", "-2.4596 4.2602 0.0000", "0.0000 0.0000 5.4160"], "supercell_matrices": {"72 sites": [[-1, -2, -1], [1, 2, -1], [2, 0, -1]]}}, "run_times": ["r²SCAN relaxation, force constants and local modes, in VASP, in the small cell (71 atoms): 2,844 s on 16 vCPUs (AMD EPYC).", "HSE06 relaxation and displacements, in VASP, in the small cell (71 atoms): 6,370 s on 16 vCPUs (AMD EPYC).", "PBEsol relaxation and displacements, in VASP, in the small cell (71 atoms): 726 s on 16 vCPUs (AMD EPYC).", "RPBE relaxation and displacements, in VASP, in the small cell (71 atoms): 517 s on 16 vCPUs (AMD EPYC).", "r²SCAN single point at another spin, in VASP, in the small cell (71 atoms): 114 s on 16 vCPUs (AMD EPYC)."]}